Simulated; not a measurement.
{"material": "P2₁3 PdGa(111) on P6₃mc InN(10-10)", "family": "metals on semiconductors and insulators", "design": {"substrate": "InN", "film": "PdGa", "fit": 1}, "method": "One abrupt interface between two stoichiometric slabs in vacuum, at 0 K, with the film strained to the substrate. Indices are on the axes of each space group's standard setting. Each crystal was relaxed beforehand in r²SCAN+rVV10 in VASP. The learned potential PET-MAD ranked its faces and endings, and with D3 chose the arrangement, and but for magnetic metals and some other magnets set the film's thinning and inner displacements and each slab's far face, which DFT holds as they are. r²SCAN+rVV10 in our DFT code (PAW, 480 eV, dipole correction) relaxed up to 6 Å on each side of the interface, and the same atoms of each slab alone, for up to three pairs of endings. The values are those of the pair with the highest work of separation less the cost of its two cuts, which is the potential's less what the bare slabs gain in DFT. Band edges are those of the unstrained bulk crystals in HSE06, plus any spin–orbit shift from r²SCAN in VASP, lined up by the atoms' potentials in each slab's middle, and followed to the interface along any field there.", "check_against_measurements": {"summary": "The barriers were compared with published measurements on 249 pairs, whatever face was measured and with a pair's two barriers related by its measured gap, and were 0.45 eV off for electrons and 0.53 for holes (root mean square), with the largest misses on wide gaps. Their differences between two substrates under one metal beat predicting none, though for electrons only narrowly without the gaps of over 5 eV, but those between two metals on one substrate didn't: they were 0.44 eV off against 0.38, though 70% of those measured at 0.2 eV or more had the right sign. The works were compared with those of 62 pairs, mostly from liquid drops on ceramics or glass and then raised by 28% (the median by which the solid metals' calculated surface energies exceed their liquids' measured surface tensions), and were 0.76 J/m² too high on average, most of all on nitrides, SiC and diamond, and their differences were worse than predicting none (1.04 against 0.54 J/m²). The dipole is unchecked. Where two metals' barriers were calculated to differ by 0.65 eV or more, the measured difference was typically a third of that, so a ranking of metals is the calculation's, and may not hold in real contacts. The 25 electron barriers that were calculated at 0.6 eV or less, with 1.5 eV or more for holes, were 0.5 eV too low on average. About a fifth of the library was added after this comparison: most of its magnets, ordered alloys and semimetals, every crystal of over 24 atoms, and those with Pr, Nd or a noble gas. Eleven electron barriers with those metals, seven of them Cr's, were then 0.77 eV off, or 0.43 without Cr on BN, which was 2.2 eV too low. Three more were stopped unfinished.", "properties": {"electron barrier": {"bar": "missed, with an error in a change of substrate of 0.63 eV, against a bar of 0.40 and 1.31 for predicting no change", "least_change_taken_as_resolved": "0.65 eV"}, "hole barrier": {"bar": "missed, with an error in a change of substrate of 0.80 eV, against a bar of 0.40 and 1.71 for predicting no change", "least_change_taken_as_resolved": "0.8 eV"}}, "failed": {"a barrier's change between two metals on one substrate": "an error of 0.44 eV, against a bar of 0.40 and 0.38 for predicting no change", "work of separation": "an error in a change of 1.04 J/m², against a bar of 0.45 and 0.54 for predicting no change"}}, "known_limit": "Against measurements of liquid metals on crystals with a gap, this method's works of separation did worse than predicting no change. They are those of ideal, clean faces, and can be many times the measured ones, above all on diamond, SiC and nitrides.", "warnings": ["Nothing tests how far the two crystals would react in time, or whether this interface could be grown. Other faces, endings or oxygen contents can give very different values."], "caution": "Some of these results are doubtful; see the notes after them.", "substrate": {"formula": "InN", "space_group": "P6_3mc", "lattice_lengths_A": [3.54, 3.54, 5.723], "face": "(10-10)", "cells_in_the_ending": 1, "outer_planes_before_relaxing": "InN, InN at 1.0 Å", "on_the_relaxed_bare_face": "each element's outermost atom lies at a depth of 0.0 Å for N and 0.3 Å for In", "hse06_gap_eV": 0.68, "r2scan_rvv10_gap_without_spin_orbit_coupling_eV": 0.04, "spin_orbit_coupling_included": true, "bare_ionisation_energy_eV": 5.89, "bare_electron_affinity_eV": 5.21}, "film": {"formula": "PdGa", "space_group": "P2_13", "lattice_lengths_A": [4.889, 4.889, 4.889], "face": "(111)", "cells_in_the_ending": 1, "outer_planes_before_relaxing": "PdGa, Pd₃ at 1.2 Å, Ga₃ at 2.1 Å, PdGa at 3.0 Å", "on_the_relaxed_bare_face": "each element's outermost atom lies at a depth of 0.0 Å for Pd and 0.0 Å for Ga", "note": "The lattice lengths are the unstrained crystal's, and the bare levels the strained film's.", "bare_work_function_eV": 4.5}, "fit": "1 cell of PdGa(111) on 2 of InN(10-10), with [1-10] along [1-21-3], in 40.5 Å² and 104 atoms; the film is strained by +2.4% and −4.4% in the plane and +1.3% along its normal", "values": {"electron_barrier_eV": -0.47, "hole_barrier_eV": 1.16, "work_of_separation_J_per_m2": 2.43, "shortest_distance_across_A": 1.86, "interface_dipole_eV": -0.23}, "standard_errors": {"work_of_separation_J_per_m2": 0.11, "electron_barrier_eV": 0.47, "hole_barrier_eV": 0.47, "interface_dipole_eV": 0.48}, "definitions": {"electron_barrier_eV": "The substrate's conduction edge less the Fermi level.", "hole_barrier_eV": "The Fermi level less the substrate's valence edge.", "work_of_separation_J_per_m2": "The energy to part the interface into two relaxed slabs, with the film still strained.", "shortest_distance_across_A": "The shortest distance between an atom of the substrate and one of the film.", "interface_dipole_eV": "How far joining raises the film's levels against the substrate's, from where a common vacuum level puts them.", "standard_errors": "Rough allowances for tied endings, a field in a slab, charge in r²SCAN's bands or a semimetal's gap on the k-mesh. They aren't statistical, and leave out the method's own error."}, "search": ["the learned potential PET-MAD, with D3's dispersion, relaxed 48 placings of 3 pairs of endings, and has a work of separation of 2.41 J/m² for this one", "InN ends, before relaxing and in one cell of its face, in InN, InN at 1.0 Å", "PdGa ends, before relaxing and in one cell of its face, in PdGa, Pd₃ at 1.2 Å, Ga₃ at 2.1 Å, PdGa at 3.0 Å", "PdGa is chiral, and the search may have laid it in either hand"], "other_endings": ["in the same DFT with PdGa ending in Ga, Pd₃ at 0.9 Å, Ga₃ at 1.8 Å, PdGa at 2.7 Å, which ranks 0.14 J/m² behind: electron barrier −0.40 eV, hole barrier 1.08 eV, dipole −0.09 eV and work of separation 2.22 J/m², with a bare work function of 4.71 eV for PdGa and Ga–N nearest across (its joined cell's furthest atom, of Pd, moved 0.28 Å; less sure, for charge in r²SCAN's own bands and a negative barrier)", "in the same DFT with PdGa ending in Pd₃, Ga₃ at 0.8 Å, PdGa at 1.8 Å, Pd₃ at 2.8 Å, which ranks 0.46 J/m² behind: electron barrier −0.62 eV, hole barrier 1.31 eV, dipole +0.21 eV and work of separation 1.91 J/m², with a bare work function of 4.80 eV for PdGa and Ga–N nearest across (its joined cell's furthest atom, of Ga, moved 0.83 Å; less sure, for charge in r²SCAN's own bands and a negative barrier)", "another pair of endings ties with the first, in this ranking or in the potential's alone, so its values could have come first"], "bonding": "shortest distance across 1.86 Å (Ga–N, the film's atom first); contacts within 1.17 times their covalent radii and 0.7 Å of both atoms' shortest: Ga–N 2.5 per nm² at 1.86 Å, Pd–N 2.5 per nm² at 2.15 Å, Pd–In 12.3 per nm² at 2.64–3.11 Å", "structure": {"cell_A": [[3.54, 5.723, 0.0], [-3.54, 5.723, 0.0], [0.0, 0.0, 50.4]], "symbols": "In N In N In N In N In N In N In N In N In N In N In N In N In N In N In N In N In N In N In N In N In N In N In N In N In N In N In N In N In N In N In N In N Ga Ga Ga Pd Pd Pd Ga Pd Ga Ga Ga Pd Pd Pd Ga Pd Ga Ga Ga Pd Pd Pd Ga Pd Ga Ga Ga Pd Pd Pd Ga Pd Ga Ga Ga Pd Pd Pd Ga Pd", "substrate_atoms": 64, "positions_from_the_learned_potential_A": [[-1.77, 5.55, 6.89], [1.77, 3.54, 6.6], [-0.0, 2.88, 7.53], [-0.0, 0.72, 7.61], [-0.0, 5.71, 9.72], [-0.0, 9.28, 9.65], [1.77, 2.89, 10.66], [-1.77, 6.44, 10.68], [-1.77, 5.73, 12.72], [1.77, 3.57, 12.72], [0.0, 2.87, 13.74], [0.0, 0.7, 13.74], [-0.0, 5.73, 15.79], [-0.0, 9.29, 15.79], [1.77, 2.87, 16.81], [-1.77, 6.43, 16.81], [-1.77, 5.73, 18.85], [1.77, 3.57, 18.85], [0.0, 2.87, 19.87], [0.0, 0.7, 19.87], [-0.0, 5.73, 21.92], [-0.0, 9.29, 21.92], [1.77, 2.87, 22.94], [-1.77, 6.43, 22.94], [-1.77, 5.74, 24.97], [1.78, 3.55, 25.01], [-0.02, 2.88, 26.01], [-0.01, 0.71, 25.97], [-0.01, 5.73, 28.06], [0.12, 9.3, 28.03], [1.82, 3.01, 28.94], [-1.81, 6.56, 28.95], [1.77, 5.55, 6.89], [-1.77, 3.54, 6.6], [-0.0, 8.6, 7.53], [-0.0, 6.45, 7.61], [-0.0, 11.44, 9.72], [-0.0, 3.56, 9.65], [-1.77, 2.89, 10.66], [1.77, 6.44, 10.68], [1.77, 5.73, 12.72], [-1.77, 3.57, 12.72], [0.0, 8.6, 13.74], [0.0, 6.43, 13.74], [-0.0, 0.01, 15.79], [-0.0, 3.57, 15.79], [-1.77, 2.87, 16.81], [1.77, 6.43, 16.81], [1.77, 5.73, 18.85], [-1.77, 3.57, 18.85], [0.0, 8.6, 19.87], [0.0, 6.43, 19.87], [-0.0, 0.01, 21.92], [-0.0, 3.57, 21.92], [-1.77, 2.87, 22.94], [1.77, 6.43, 22.94], [1.76, 5.72, 24.97], [-1.76, 3.58, 24.97], [0.04, 8.58, 25.99], [-0.0, 6.42, 26.01], [3.52, 5.74, 27.98], [-0.06, 3.57, 28.07], [-1.76, 2.88, 29.32], [1.77, 6.43, 29.03], [-2.63, 4.98, 43.77], [-0.04, 6.92, 43.8], [0.42, 2.24, 43.74], [2.31, 6.22, 43.06], [-0.21, 4.55, 43.04], [-0.95, 9.09, 43.02], [1.57, 8.55, 42.22], [-1.89, 6.63, 41.76], [0.96, 3.22, 41.03], [-0.17, 10.7, 41.06], [0.53, 6.01, 41.06], [-1.22, 4.32, 40.19], [-0.14, 8.36, 40.17], [-0.91, 1.49, 40.18], [-1.98, 6.66, 39.25], [1.64, 4.73, 39.0], [0.97, 7.04, 38.19], [-0.15, 3.08, 38.23], [0.53, 9.85, 38.23], [-1.17, 8.16, 37.35], [-0.17, 0.76, 37.34], [-0.91, 5.29, 37.34], [1.57, 4.75, 36.41], [1.64, 8.55, 36.12], [-2.57, 5.14, 35.33], [-0.15, 6.89, 35.37], [0.53, 2.24, 35.36], [2.34, 6.26, 34.5], [-0.14, 4.56, 34.47], [-0.91, 9.14, 34.48], [1.53, 8.57, 33.6], [-1.89, 6.7, 33.34], [1.04, 3.27, 32.3], [-0.12, 10.72, 32.52], [0.51, 6.11, 32.5], [-1.21, 4.33, 31.74], [-0.13, 8.4, 31.6], [-0.82, 1.61, 31.74], [-2.01, 6.45, 30.8], [1.78, 5.03, 30.64]], "relaxed_positions_A": [[-1.77, 5.55, 6.89], [1.77, 3.54, 6.6], [0.0, 2.88, 7.53], [-0.0, 0.72, 7.61], [-0.0, 5.71, 9.72], [-0.0, 9.28, 9.65], [1.77, 2.89, 10.66], [-1.77, 6.44, 10.68], [-1.77, 5.73, 12.72], [1.77, 3.57, 12.72], [0.0, 2.87, 13.74], [0.0, 0.7, 13.74], [0.0, 5.73, 15.79], [0.0, 9.29, 15.79], [1.77, 2.87, 16.81], [-1.77, 6.43, 16.81], [-1.77, 5.73, 18.85], [1.77, 3.57, 18.85], [0.0, 2.87, 19.87], [0.0, 0.7, 19.87], [0.0, 5.73, 21.92], [0.0, 9.29, 21.92], [1.77, 2.87, 22.94], [-1.77, 6.43, 22.94], [-1.77, 5.74, 24.97], [1.78, 3.56, 25.0], [-0.02, 2.88, 26.01], [0.0, 0.72, 25.96], [-0.01, 5.75, 28.07], [0.12, 9.32, 28.02], [1.82, 3.03, 28.94], [-1.8, 6.58, 28.98], [1.77, 5.55, 6.89], [-1.77, 3.54, 6.6], [0.0, 8.6, 7.53], [-0.0, 6.45, 7.61], [-0.0, 11.44, 9.72], [-0.0, 3.56, 9.65], [-1.77, 2.89, 10.66], [1.77, 6.44, 10.68], [1.77, 5.73, 12.72], [-1.77, 3.57, 12.72], [0.0, 8.6, 13.74], [0.0, 6.43, 13.74], [0.0, 0.01, 15.79], [0.0, 3.57, 15.79], [-1.77, 2.87, 16.81], [1.77, 6.43, 16.81], [1.77, 5.73, 18.85], [-1.77, 3.57, 18.85], [0.0, 8.6, 19.87], [0.0, 6.43, 19.87], [0.0, 0.01, 21.92], [0.0, 3.57, 21.92], [-1.77, 2.87, 22.94], [1.77, 6.43, 22.94], [1.77, 5.72, 24.98], [-1.76, 3.58, 24.97], [0.03, 8.59, 25.99], [-0.0, 6.42, 26.01], [3.53, 5.76, 27.99], [-0.07, 3.58, 28.07], [-1.77, 2.86, 29.3], [1.78, 6.42, 29.01], [-2.63, 4.95, 43.79], [-0.04, 6.89, 43.82], [0.42, 2.21, 43.77], [2.31, 6.19, 43.08], [-0.22, 4.52, 43.06], [-0.95, 9.06, 43.05], [1.56, 8.52, 42.24], [-1.9, 6.6, 41.78], [0.95, 3.19, 41.05], [-0.17, 10.67, 41.08], [0.53, 5.98, 41.08], [-1.22, 4.29, 40.21], [-0.14, 8.33, 40.2], [-0.91, 1.46, 40.2], [-1.98, 6.63, 39.27], [1.64, 4.7, 39.02], [0.97, 7.01, 38.22], [-0.15, 3.05, 38.25], [0.53, 9.83, 38.25], [-1.17, 8.14, 37.38], [-0.17, 0.73, 37.37], [-0.91, 5.26, 37.36], [1.57, 4.72, 36.43], [1.63, 8.52, 36.14], [-2.59, 5.11, 35.37], [-0.16, 6.88, 35.4], [0.52, 2.22, 35.39], [2.36, 6.22, 34.5], [-0.17, 4.55, 34.48], [-0.94, 9.11, 34.47], [1.52, 8.56, 33.62], [-1.91, 6.67, 33.31], [1.04, 3.28, 32.35], [-0.13, 10.7, 32.51], [0.5, 6.11, 32.58], [-1.2, 4.31, 31.72], [-0.12, 8.39, 31.58], [-0.83, 1.59, 31.75], [-1.94, 6.5, 30.84], [1.71, 5.03, 30.66]], "largest_force_eV_per_A": 0.021}, "notes_on_the_results": {"warnings": ["r²SCAN all but closes InN's gap, so its edges are less sure.", "The Fermi level has reached r²SCAN's own conduction band, whose carriers hold it back, so the barriers are less sure. The edges are read just behind the relaxed atoms.", "A negative barrier's size isn't reliable, since the edges were corrected after the charge had settled, and the k-mesh misses the band's extremum. It means that there is little or no barrier, and that the other is about the gap."]}, "run_times": ["structure search with the learned potential PET-MAD and D3 (104 atoms): 220 s on 16 vCPUs (AMD EPYC).", "r²SCAN+rVV10 potentials and edges of a bulk crystal in our DFT code (4 atoms): 4 s on 16 vCPUs (AMD EPYC).", "HSE06 band edges of a bulk crystal in our DFT code (4 atoms): 6 s on 16 vCPUs (AMD EPYC).", "r²SCAN+rVV10 relaxation of a slab in our DFT code, 7 runs (40 to 104 atoms): 71 to 672 s each on 16 vCPUs (AMD EPYC).", "r²SCAN+rVV10 single point of a slab in our DFT code, 7 runs (40 to 104 atoms): 50 to 396 s each on 16 vCPUs (AMD EPYC)."]}